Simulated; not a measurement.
{"material": "P6₃/mmc MoTe₂(0001) on R-3 MgPdF₆(0001)", "family": "junctions of semiconductors and insulators", "design": {"substrate": "MgPdF6", "film": "MoTe2", "fit": 1}, "method": "One abrupt interface between two stoichiometric slabs in vacuum, at 0 K, with the film strained to the substrate. Indices are on the axes of each space group's standard setting. Each crystal was relaxed beforehand in r²SCAN+rVV10 in VASP. The learned potential PET-MAD ranked its faces and endings, and with D3 chose the arrangement, and but for magnetic metals and some other magnets set the film's thinning and inner displacements and each slab's far face, which DFT holds as they are. r²SCAN+rVV10 in our DFT code (PAW, 480 eV, dipole correction) relaxed up to 6 Å on each side of the interface, and the same atoms of each slab alone, for up to three pairs of endings. The values are those of the pair with the highest work of separation less the cost of its two cuts, which is the potential's less what the bare slabs gain in DFT. Band edges are those of the unstrained bulk crystals in HSE06, plus any spin–orbit shift from r²SCAN in VASP, lined up by the atoms' potentials in each slab's middle, and followed to the interface along any field there.", "check_against_measurements": {"summary": "The valence offsets were compared with published measurements on 103 pairs, whatever face was measured, and the conduction offsets on 40, many of them derived from measured gaps. They were 0.91 and 0.93 eV off (root mean square). Half of the valence offsets were within 0.38 eV, but 19 missed by over 1 eV, and the worst by 3.9 eV. Sorted afterwards, those with a face that is said to be made neutral by a partly filled plane, or with a warning of a field, did no better than predicting no change, and those with a gap of over 6 eV were about 1.2 eV off. The work and the dipole are unchecked. About a fifth of the library was added after this comparison: most of its magnets, ordered alloys and semimetals, every crystal of over 24 atoms, and those with Pr, Nd or a noble gas.", "properties": {"valence offset": {"bar": "missed, with a mean error in a change of 0.92 eV, against a bar of 0.35 and 1.76 for predicting no change", "least_change_taken_as_resolved": "0.95 eV"}, "conduction offset": {"bar": "missed, with a mean error in a change of 0.70 eV, against a bar of 0.35 and 1.42 for predicting no change", "least_change_taken_as_resolved": "0.95 eV"}}}, "known_limit": "Our DFT code often warns that a k-mesh, which is shifted off Γ, lacks the crystal's symmetry. For 107 bulk crystals with that warning, the HSE06 gaps were within 0.1 eV of VASP's. Its effect on the slabs is untested.", "warnings": ["Nothing tests how far the two crystals would react in time, or whether this interface could be grown. Other faces, endings or oxygen contents can give very different values."], "caution": "Some of these results are doubtful; see the notes after them.", "substrate": {"formula": "MgPdF6", "space_group": "R-3", "lattice_lengths_A": [4.859, 4.859, 13.521], "face": "(0001)", "cells_in_the_ending": 2, "outer_planes_before_relaxing": "Mg, F₆ at 1.1 Å, Pd₂ at 2.3 Å", "on_the_relaxed_bare_face": "each element's outermost atom lies at a depth of 0.0 Å for F, 1.0 Å for Mg and 1.2 Å for Pd", "hse06_gap_eV": 4.24, "r2scan_rvv10_gap_without_spin_orbit_coupling_eV": 2.47, "spin_orbit_coupling_included": true, "bare_ionisation_energy_eV": 11.91, "bare_electron_affinity_eV": 7.67}, "film": {"formula": "MoTe2", "space_group": "P6_3/mmc", "lattice_lengths_A": [3.546, 3.546, 14.239], "face": "(0001)", "cells_in_the_ending": 1, "outer_planes_before_relaxing": "Te, Mo at 1.8 Å", "on_the_relaxed_bare_face": "each element's outermost atom lies at a depth of 0.0 Å for Te and 1.8 Å for Mo", "note": "The lattice lengths are the unstrained crystal's, and the bare levels the strained film's.", "hse06_gap_eV": 1.21, "r2scan_rvv10_gap_without_spin_orbit_coupling_eV": 0.9, "spin_orbit_coupling_included": true, "bare_ionisation_energy_eV": 5.25, "bare_electron_affinity_eV": 4.05}, "fit": "7 cells of MoTe₂(0001) on 4 of MgPdF₆(0001), with [1-540] along [1-210], in 81.8 Å² and 212 atoms; the film is strained by +3.6% and +3.6% in the plane and −2.2% along its normal", "values": {"valence_offset_eV": 3.19, "conduction_offset_eV": 0.16, "work_of_separation_J_per_m2": 0.57, "shortest_distance_across_A": 2.8, "interface_dipole_eV": -3.47, "alignment": "staggered (type II), with the lower conduction edge in MgPdF₆ and the higher valence edge in MoTe₂"}, "standard_errors": {}, "definitions": {"valence_offset_eV": "The film's valence edge less the substrate's.", "conduction_offset_eV": "The film's conduction edge less the substrate's.", "work_of_separation_J_per_m2": "The energy to part the interface into two relaxed slabs, with the film still strained.", "shortest_distance_across_A": "The shortest distance between an atom of the substrate and one of the film.", "interface_dipole_eV": "How far joining raises the film's levels against the substrate's, from where a common vacuum level puts them."}, "search": ["the learned potential PET-MAD, with D3's dispersion, relaxed 32 placings, and has a work of separation of 0.84 J/m² for this one", "MgPdF₆(0001) is made neutral by a partly filled outer plane, and ends, before relaxing and in 2 cells of its face, in Mg, F₆ at 1.1 Å, Pd₂ at 2.3 Å", "MoTe₂ ends, before relaxing and in one cell of its face, in Te, Mo at 1.8 Å"], "other_endings": [], "bonding": "shortest distance across 2.80 Å (Te–F, the film's atom first); contacts within 1.17 times their covalent radii and 0.7 Å of both atoms' shortest: none", "structure": {"cell_A": [[-9.718, 0.0, 0.0], [4.859, -8.416, 0.0], [0.0, 0.0, 56.0]], "symbols": "Mg F F F F F F Pd Pd F F F F F F Mg Mg F F F F F F Pd Pd F F F F F F Mg Mg F F F F F F Pd Pd F F F F F F Mg Mg F F F F F F Pd Pd F F F F F F Mg Mg F F F F F F Pd Pd F F F F F F Mg Mg F F F F F F Pd Pd F F F F F F Mg Mg F F F F F F Pd Pd F F F F F F Mg Mg F F F F F F Pd Pd F F F F F F Mg Te Mo Te Te Mo Te Te Mo Te Te Mo Te Te Mo Te Te Mo Te Te Mo Te Te Mo Te Te Mo Te Te Mo Te Te Mo Te Te Mo Te Te Mo Te Te Mo Te Te Mo Te Te Mo Te Te Mo Te Te Mo Te Te Mo Te Te Mo Te Te Mo Te Te Mo Te Te Mo Te Te Mo Te Te Mo Te Te Mo Te Te Mo Te Te Mo Te", "substrate_atoms": 128, "positions_from_the_learned_potential_A": [[-2.39, -6.98, 7.62], [-1.55, -2.66, 6.69], [-1.44, -5.64, 6.66], [0.85, -4.22, 6.75], [-4.11, -6.98, 6.7], [3.22, -5.7, 6.71], [-4.26, -4.33, 6.63], [0.13, -5.56, 7.77], [-4.99, -5.69, 7.76], [-0.82, -4.3, 8.95], [-0.8, -1.36, 8.96], [-3.24, -2.84, 8.83], [-5.69, -4.19, 8.84], [-3.27, -5.65, 8.84], [-5.66, -7.0, 8.98], [-2.39, -4.2, 10.09], [-0.03, -0.01, 10.13], [0.82, -4.13, 11.23], [-1.56, -2.85, 11.23], [0.74, -1.43, 11.23], [-4.04, -4.13, 11.23], [-3.99, -7.06, 11.23], [-1.69, -5.64, 11.23], [0.0, -2.81, 12.34], [-2.43, -7.01, 12.34], [-0.82, -1.48, 13.46], [1.56, -2.76, 13.46], [-0.74, -4.18, 13.46], [-3.25, -5.69, 13.46], [-3.3, -2.76, 13.46], [-5.59, -4.18, 13.46], [0.0, -5.61, 14.59], [-4.86, -5.61, 14.59], [-6.47, -5.53, 15.73], [0.87, -4.26, 15.73], [-4.12, -7.04, 15.73], [-1.61, -5.53, 15.73], [-3.99, -4.26, 15.73], [-1.69, -2.84, 15.73], [-4.86, -8.42, 16.85], [-2.43, -4.21, 16.85], [-8.06, -2.85, 17.96], [-5.74, -4.21, 17.99], [-0.77, -1.35, 18.0], [-3.24, -2.9, 18.03], [-0.88, -4.16, 18.01], [-3.18, -5.56, 18.01], [0.05, -2.78, 19.02], [-2.5, -7.03, 19.05], [-4.03, -6.94, 20.34], [3.21, -5.7, 20.32], [-4.1, -4.21, 20.36], [-1.55, -2.83, 20.34], [-1.59, -5.61, 20.3], [0.83, -4.19, 20.19], [-4.98, -5.66, 21.48], [0.15, -5.55, 21.35], [-5.73, -4.34, 22.61], [-3.34, -5.54, 22.55], [-5.66, -6.93, 22.68], [-0.79, -4.28, 22.48], [-0.85, -1.31, 22.66], [-3.03, -2.75, 22.55], [-2.45, -4.24, 21.42], [-4.82, -2.77, 7.62], [0.88, -6.87, 6.69], [-3.87, -1.43, 6.66], [-1.58, -0.01, 6.75], [-6.54, -2.77, 6.7], [0.79, -1.5, 6.71], [-6.69, -0.12, 6.63], [-2.3, -1.35, 7.77], [-7.42, -1.48, 7.76], [-3.24, -0.09, 8.95], [1.63, -5.57, 8.96], [-0.81, -7.05, 8.83], [-3.26, -8.4, 8.84], [-5.7, -1.44, 8.84], [-8.09, -2.79, 8.98], [0.04, -8.41, 10.09], [2.4, -4.22, 10.13], [3.25, -8.34, 11.23], [0.87, -7.06, 11.23], [3.17, -5.64, 11.23], [-1.61, -8.34, 11.23], [-6.42, -2.85, 11.23], [-4.12, -1.43, 11.23], [2.43, -7.01, 12.34], [-4.86, -2.81, 12.34], [1.61, -5.69, 13.46], [3.99, -6.96, 13.46], [1.69, -8.39, 13.46], [-5.68, -1.48, 13.46], [-0.87, -6.96, 13.46], [-3.17, -8.39, 13.46], [-2.43, -1.4, 14.59], [-7.29, -1.4, 14.59], [-8.9, -1.32, 15.73], [-1.56, -0.05, 15.73], [-6.55, -2.84, 15.73], [-4.04, -1.32, 15.73], [-6.42, -0.05, 15.73], [0.74, -7.04, 15.73], [-7.29, -4.21, 16.85], [0.0, -8.42, 16.85], [-5.62, -7.06, 17.98], [-8.17, -0.01, 18.0], [1.68, -5.58, 17.99], [-0.82, -7.12, 18.04], [1.55, -8.39, 18.0], [-5.61, -1.34, 18.02], [2.49, -7.01, 19.02], [-4.92, -2.82, 19.05], [-6.48, -2.68, 20.27], [0.77, -1.48, 20.35], [-1.69, -8.39, 20.41], [0.86, -7.07, 20.27], [-3.97, -1.41, 20.33], [3.27, -8.39, 20.28], [-7.41, -1.47, 21.49], [-2.27, -1.33, 21.44], [-8.12, -0.25, 22.77], [-5.76, -1.35, 22.55], [1.59, -2.84, 22.53], [-3.21, -0.0, 22.49], [1.62, -5.54, 22.5], [-0.57, -6.94, 22.5], [-4.87, -0.04, 21.42], [0.39, -1.88, 49.37], [4.56, -8.29, 47.61], [0.39, -1.88, 45.86], [4.56, -8.29, 42.49], [0.39, -1.88, 40.74], [4.56, -8.29, 38.98], [0.39, -1.88, 35.52], [4.56, -8.29, 33.77], [0.39, -1.88, 32.01], [4.57, -8.27, 28.66], [0.41, -1.85, 26.91], [4.58, -8.27, 25.16], [-6.55, -4.28, 49.37], [-7.24, -2.28, 47.61], [-6.55, -4.28, 45.86], [-7.24, -2.28, 42.49], [-6.55, -4.28, 40.74], [-7.24, -2.28, 38.98], [-6.55, -4.29, 35.52], [-7.24, -2.28, 33.77], [-6.55, -4.28, 32.01], [-7.23, -2.26, 28.68], [-6.54, -4.26, 26.93], [-7.22, -2.26, 25.2], [-5.85, -0.68, 49.37], [-1.69, -7.09, 47.61], [-5.85, -0.67, 45.86], [-1.69, -7.09, 42.49], [-5.86, -0.68, 40.74], [-1.69, -7.09, 38.98], [-5.86, -0.68, 35.52], [-1.69, -7.09, 33.77], [-5.85, -0.68, 32.01], [-1.68, -7.05, 28.66], [-5.85, -0.65, 26.94], [-1.7, -7.08, 25.18], [-3.77, -6.69, 49.37], [-4.47, -4.68, 47.61], [-3.77, -6.68, 45.86], [-4.47, -4.69, 42.49], [-3.78, -6.69, 40.74], [-4.47, -4.69, 38.98], [-3.77, -6.69, 35.52], [-4.46, -4.68, 33.77], [-3.77, -6.69, 32.01], [-4.46, -4.67, 28.68], [-3.77, -6.67, 26.92], [-4.46, -4.66, 25.21], [-3.08, -3.08, 49.37], [-3.77, -1.07, 47.61], [-3.08, -3.08, 45.86], [-3.77, -1.08, 42.49], [-3.08, -3.08, 40.74], [-3.77, -1.08, 38.98], [-3.08, -3.08, 35.52], [-3.77, -1.08, 33.77], [-3.08, -3.08, 32.01], [-3.76, -1.05, 28.68], [-3.07, -3.06, 26.94], [-3.77, -1.07, 25.21], [2.48, -7.89, 49.37], [1.78, -5.88, 47.61], [2.48, -7.89, 45.86], [1.78, -5.89, 42.49], [2.47, -7.89, 40.74], [1.78, -5.89, 38.98], [2.47, -7.89, 35.52], [1.78, -5.89, 33.77], [2.48, -7.89, 32.01], [1.79, -5.88, 28.65], [2.5, -7.88, 26.91], [1.82, -5.87, 25.17], [-0.3, -5.49, 49.37], [-0.99, -3.48, 47.61], [-0.3, -5.48, 45.86], [-1.0, -3.49, 42.49], [-0.3, -5.49, 40.74], [-1.0, -3.48, 38.98], [-0.3, -5.49, 35.52], [-0.99, -3.48, 33.77], [-0.3, -5.48, 32.01], [-0.97, -3.47, 28.66], [-0.29, -5.46, 26.89], [-0.99, -3.44, 25.19]], "relaxed_positions_A": [[-2.39, -6.98, 7.62], [-1.55, -2.66, 6.69], [-1.44, -5.64, 6.66], [0.85, -4.22, 6.75], [-4.11, -6.98, 6.7], [3.22, -5.7, 6.71], [-4.26, -4.33, 6.63], [0.13, -5.56, 7.77], [-4.99, -5.69, 7.76], [-0.82, -4.3, 8.95], [-0.8, -1.36, 8.96], [-3.24, -2.84, 8.83], [-5.69, -4.19, 8.84], [-3.27, -5.65, 8.84], [-5.66, -7.0, 8.98], [-2.39, -4.2, 10.09], [-0.03, -0.01, 10.13], [0.82, -4.13, 11.23], [-1.56, -2.85, 11.23], [0.74, -1.43, 11.23], [-4.04, -4.13, 11.23], [-3.99, -7.06, 11.23], [-1.69, -5.64, 11.23], [0.0, -2.81, 12.34], [-2.43, -7.01, 12.34], [-0.82, -1.48, 13.46], [1.56, -2.76, 13.46], [-0.74, -4.18, 13.46], [-3.25, -5.69, 13.46], [-3.3, -2.76, 13.46], [-5.59, -4.18, 13.46], [0.0, -5.61, 14.59], [-4.86, -5.61, 14.59], [-6.47, -5.53, 15.73], [0.87, -4.26, 15.73], [-4.12, -7.04, 15.73], [-1.61, -5.53, 15.73], [-3.99, -4.26, 15.73], [-1.69, -2.84, 15.73], [-4.86, -8.42, 16.85], [-2.43, -4.21, 16.85], [-8.1, -2.86, 17.93], [-5.74, -4.17, 17.97], [-0.75, -1.36, 17.97], [-3.26, -2.9, 17.99], [-0.87, -4.17, 17.96], [-3.18, -5.57, 17.97], [0.03, -2.8, 19.08], [-2.5, -7.02, 19.12], [-4.07, -6.94, 20.28], [3.2, -5.66, 20.3], [-4.11, -4.2, 20.32], [-1.56, -2.89, 20.26], [-1.61, -5.6, 20.26], [0.86, -4.2, 20.16], [-4.98, -5.65, 21.45], [0.13, -5.53, 21.35], [-5.73, -4.32, 22.53], [-3.35, -5.55, 22.49], [-5.64, -6.93, 22.64], [-0.81, -4.25, 22.49], [-0.85, -1.27, 22.66], [-3.06, -2.74, 22.54], [-2.45, -4.2, 21.43], [-4.82, -2.77, 7.62], [0.88, -6.87, 6.69], [-3.87, -1.43, 6.66], [-1.58, -0.01, 6.75], [-6.54, -2.77, 6.7], [0.79, -1.5, 6.71], [-6.69, -0.12, 6.63], [-2.3, -1.35, 7.77], [-7.42, -1.48, 7.76], [-3.24, -0.09, 8.95], [1.63, -5.57, 8.96], [-0.81, -7.05, 8.83], [-3.26, -8.4, 8.84], [-5.7, -1.44, 8.84], [-8.09, -2.79, 8.98], [0.04, -8.41, 10.09], [2.4, -4.22, 10.13], [3.25, -8.34, 11.23], [0.87, -7.06, 11.23], [3.17, -5.64, 11.23], [-1.61, -8.34, 11.23], [-6.42, -2.85, 11.23], [-4.12, -1.43, 11.23], [2.43, -7.01, 12.34], [-4.86, -2.81, 12.34], [1.61, -5.69, 13.46], [3.99, -6.96, 13.46], [1.69, -8.39, 13.46], [-5.68, -1.48, 13.46], [-0.87, -6.96, 13.46], [-3.17, -8.39, 13.46], [-2.43, -1.4, 14.59], [-7.29, -1.4, 14.59], [-8.9, -1.32, 15.73], [-1.56, -0.05, 15.73], [-6.55, -2.84, 15.73], [-4.04, -1.32, 15.73], [-6.42, -0.05, 15.73], [0.74, -7.04, 15.73], [-7.29, -4.21, 16.85], [0.0, -8.42, 16.85], [-5.65, -7.07, 17.95], [-8.17, 0.03, 17.97], [1.7, -5.59, 17.96], [-0.84, -7.12, 18.0], [1.56, -8.38, 17.97], [-5.6, -1.35, 17.98], [2.49, -7.03, 19.09], [-4.9, -2.8, 19.12], [-6.52, -2.69, 20.21], [0.77, -1.44, 20.3], [-1.67, -8.39, 20.37], [0.85, -7.08, 20.25], [-4.0, -1.39, 20.31], [3.28, -8.37, 20.27], [-7.41, -1.46, 21.44], [-2.28, -1.3, 21.46], [-8.13, -0.21, 22.65], [-5.8, -1.37, 22.5], [1.58, -2.82, 22.46], [-3.3, 0.06, 22.57], [1.56, -5.51, 22.55], [-0.66, -6.9, 22.47], [-4.86, -0.02, 21.46], [0.4, -1.88, 49.48], [4.56, -8.29, 47.72], [0.4, -1.88, 45.97], [4.56, -8.3, 42.6], [0.39, -1.88, 40.85], [4.56, -8.29, 39.09], [0.4, -1.88, 35.64], [4.56, -8.29, 33.88], [0.4, -1.88, 32.12], [4.6, -8.29, 28.8], [0.44, -1.87, 27.07], [4.6, -8.28, 25.28], [-6.54, -4.29, 49.48], [-7.24, -2.28, 47.72], [-6.54, -4.28, 45.97], [-7.24, -2.29, 42.6], [-6.55, -4.29, 40.85], [-7.24, -2.28, 39.09], [-6.55, -4.29, 35.64], [-7.24, -2.28, 33.88], [-6.54, -4.28, 32.12], [-7.21, -2.27, 28.82], [-6.5, -4.27, 27.09], [-7.19, -2.28, 25.32], [-5.85, -0.68, 49.48], [-1.68, -7.09, 47.72], [-5.85, -0.68, 45.97], [-1.69, -7.09, 42.6], [-5.85, -0.68, 40.85], [-1.69, -7.09, 39.09], [-5.85, -0.68, 35.64], [-1.68, -7.09, 33.88], [-5.85, -0.68, 32.12], [-1.65, -7.07, 28.8], [-5.82, -0.67, 27.09], [-1.67, -7.09, 25.31], [-3.77, -6.69, 49.48], [-4.46, -4.68, 47.72], [-3.77, -6.69, 45.97], [-4.46, -4.69, 42.6], [-3.77, -6.69, 40.85], [-4.46, -4.69, 39.09], [-3.77, -6.69, 35.64], [-4.46, -4.69, 33.88], [-3.77, -6.69, 32.12], [-4.43, -4.68, 28.82], [-3.75, -6.68, 27.08], [-4.43, -4.66, 25.33], [-3.07, -3.08, 49.48], [-3.77, -1.08, 47.72], [-3.07, -3.08, 45.97], [-3.77, -1.08, 42.6], [-3.08, -3.08, 40.85], [-3.77, -1.08, 39.09], [-3.07, -3.09, 35.64], [-3.77, -1.08, 33.88], [-3.07, -3.08, 32.12], [-3.73, -1.07, 28.81], [-3.04, -3.08, 27.1], [-3.75, -1.09, 25.34], [2.48, -7.89, 49.48], [1.79, -5.89, 47.72], [2.48, -7.89, 45.97], [1.78, -5.89, 42.6], [2.48, -7.89, 40.85], [1.78, -5.89, 39.09], [2.48, -7.89, 35.64], [1.79, -5.89, 33.88], [2.48, -7.89, 32.12], [1.82, -5.89, 28.79], [2.52, -7.9, 27.07], [1.85, -5.88, 25.31], [-0.3, -5.49, 49.48], [-0.99, -3.48, 47.72], [-0.3, -5.48, 45.97], [-0.99, -3.49, 42.6], [-0.3, -5.49, 40.85], [-0.99, -3.49, 39.09], [-0.3, -5.49, 35.64], [-0.99, -3.48, 33.88], [-0.3, -5.49, 32.12], [-0.94, -3.48, 28.79], [-0.26, -5.48, 27.05], [-0.96, -3.46, 25.32]], "largest_force_eV_per_A": 0.095}, "notes_on_the_results": {"warnings": ["Alone, the slab of MgPdF₆ has states deep in its gap, as a face that isn't fully reconstructed does. Its bare levels, the dipole and the work may therefore be far from a real surface's, and so may the line-up where the crystals hardly bond.", "The joined cell has next to no gap in r²SCAN, so the offsets depend on how the states there are filled.", "The joined cell has rearranged, moving an atom of Mg in MgPdF₆ by 2.2 Å, and another search could end elsewhere.", "Alone, the slab of MgPdF₆ has rearranged, moving an atom of Mg by 2.0 Å, much as in the joined cell. Its bare levels are that slab's, and the work is measured against it."]}, "run_times": ["structure search with the learned potential PET-MAD and D3 (212 atoms): 613 s on 16 vCPUs (Intel Xeon).", "r²SCAN+rVV10 potentials and edges of a bulk crystal in our DFT code, 2 runs (6 to 8 atoms): 4 to 14 s each on 16 vCPUs (AMD EPYC, Intel Xeon).", "HSE06 band edges of a bulk crystal in our DFT code, 2 runs (6 to 8 atoms): 21 to 31 s each on 16 vCPUs (Intel Xeon).", "r²SCAN+rVV10 relaxation of a slab in our DFT code, 3 runs (84 to 212 atoms): 39 to 1,901 s each on 16 vCPUs (AMD EPYC).", "r²SCAN+rVV10 single point of a slab in our DFT code (212 atoms): 442 s on 60 vCPUs (AMD EPYC).", "r²SCAN+rVV10 single point of a slab in our DFT code, 2 runs (84 to 128 atoms): 108 to 143 s each on 16 vCPUs (AMD EPYC)."]}